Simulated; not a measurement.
{"material": "Pnma SnS(100) on C2/m Sb₂AsS₂(20-1)", "family": "junctions of semiconductors and insulators", "design": {"substrate": "Sb2AsS2", "film": "SnS", "fit": 1}, "method": "One abrupt interface between two stoichiometric slabs in vacuum, at 0 K, with the film strained to the substrate. Indices are on the axes of each space group's standard setting. Each crystal was relaxed beforehand in r²SCAN+rVV10 in VASP. The learned potential PET-MAD ranked its faces and endings, and with D3 chose the arrangement, and but for magnetic metals and some other magnets set the film's thinning and inner displacements and each slab's far face, which DFT holds as they are. r²SCAN+rVV10 in our DFT code (PAW, 480 eV, dipole correction) relaxed up to 6 Å on each side of the interface, and the same atoms of each slab alone, for up to three pairs of endings. The values are those of the pair with the highest work of separation less the cost of its two cuts, which is the potential's less what the bare slabs gain in DFT. Band edges are those of the unstrained bulk crystals in HSE06, plus any spin–orbit shift, lined up by the atoms' potentials in each slab's middle, and followed to the interface along any field there. The spin–orbit shifts of Sb₂AsS₂ and SnS are from r²SCAN in VASP.", "check_against_measurements": {"summary": "The valence offsets were compared with published measurements on 103 pairs, whatever face was measured, and the conduction offsets on 40, many of them derived from measured gaps. They were 0.91 and 0.93 eV off (root mean square). Half of the valence offsets were within 0.38 eV, but 19 missed by over 1 eV, and the worst by 3.9 eV. Sorted afterwards, those with a face that is said to be made neutral by a partly filled plane, or with a warning of a field, did no better than predicting no change, and those with a gap of over 6 eV were about 1.2 eV off. The work and the dipole are unchecked. About a fifth of the library was added after this comparison: most of its magnets, ordered alloys and semimetals, every crystal of over 24 atoms, and those with Pr, Nd or a noble gas.", "properties": {"valence offset": {"bar": "missed, with a mean error in a change of 0.92 eV, against a bar of 0.35 and 1.76 for predicting no change", "least_change_taken_as_resolved": "0.95 eV"}, "conduction offset": {"bar": "missed, with a mean error in a change of 0.70 eV, against a bar of 0.35 and 1.42 for predicting no change", "least_change_taken_as_resolved": "0.95 eV"}}}, "known_limit": "Our DFT code often warns that a k-mesh, which is shifted off Γ, lacks the crystal's symmetry. For 107 bulk crystals with that warning, the HSE06 gaps were within 0.1 eV of VASP's. Its effect on the slabs is untested.", "warnings": ["Nothing tests how far the two crystals would react in time, or whether this interface could be grown. Other faces, endings or oxygen contents can give very different values."], "caution": "Some of these results are doubtful; see the notes after them.", "substrate": {"formula": "Sb2AsS2", "space_group": "C2/m", "lattice_lengths_A": [10.871, 3.943, 12.561], "face": "(20-1)", "cells_in_the_ending": 1, "outer_planes_before_relaxing": "Sb₂AsS, S at 0.5 Å, SbAsS₂ at 2.6 Å, Sb at 2.9 Å", "on_the_relaxed_bare_face": "each element's outermost atom lies at a depth of 0.0 Å for Sb, 0.2 Å for As and 0.2 Å for S", "hse06_gap_eV": 0.61, "r2scan_rvv10_gap_without_spin_orbit_coupling_eV": 0.35, "spin_orbit_coupling_included": true, "bare_ionisation_energy_eV": 4.53, "bare_electron_affinity_eV": 3.92}, "film": {"formula": "SnS", "space_group": "Pnma", "lattice_lengths_A": [11.164, 3.962, 4.426], "face": "(100)", "cells_in_the_ending": 1, "outer_planes_before_relaxing": "Sn, S at 0.3 Å, S at 2.6 Å, Sn at 2.9 Å", "on_the_relaxed_bare_face": "each element's outermost atom lies at a depth of 0.0 Å for Sn and 0.4 Å for S", "note": "The lattice lengths are the unstrained crystal's, and the bare levels the strained film's.", "hse06_gap_eV": 1.13, "r2scan_rvv10_gap_without_spin_orbit_coupling_eV": 1.05, "spin_orbit_coupling_included": true, "bare_ionisation_energy_eV": 4.74, "bare_electron_affinity_eV": 3.61}, "fit": "5 cells of SnS(100) on 2 of Sb₂AsS₂(20-1), with [010] along [010], in 90.2 Å² and 180 atoms; the film is strained by +3.4% and −0.5% in the plane and −0.9% along its normal", "values": {"valence_offset_eV": -0.23, "conduction_offset_eV": 0.3, "work_of_separation_J_per_m2": 0.45, "shortest_distance_across_A": 3.42, "interface_dipole_eV": -0.01, "alignment": "straddling (type I), with the lower conduction edge in Sb₂AsS₂ and the higher valence edge in Sb₂AsS₂"}, "standard_errors": {}, "definitions": {"valence_offset_eV": "The film's valence edge less the substrate's.", "conduction_offset_eV": "The film's conduction edge less the substrate's.", "work_of_separation_J_per_m2": "The energy to part the interface into two relaxed slabs, with the film still strained.", "shortest_distance_across_A": "The shortest distance between an atom of the substrate and one of the film.", "interface_dipole_eV": "How far joining raises the film's levels against the substrate's, from where a common vacuum level puts them."}, "search": ["the learned potential PET-MAD, with D3's dispersion, relaxed 32 placings, and has a work of separation of 0.44 J/m² for this one", "Sb₂AsS₂ ends, before relaxing and in one cell of its face, in Sb₂AsS, S at 0.5 Å, SbAsS₂ at 2.6 Å, Sb at 2.9 Å", "SnS ends, before relaxing and in one cell of its face, in Sn, S at 0.3 Å, S at 2.6 Å, Sn at 2.9 Å"], "other_endings": [], "bonding": "shortest distance across 3.42 Å (Sn–S, the film's atom first); contacts within 1.17 times their covalent radii and 0.7 Å of both atoms' shortest: none", "structure": {"cell_A": [[3.943, 0.0, 0.0], [0.0, 22.874, 0.0], [0.0, 0.0, 60.48]], "symbols": "Sb S As Sb S S Sb As S Sb Sb S As Sb S S Sb As S Sb Sb S As Sb S S Sb As S Sb Sb S As Sb S S Sb As S Sb Sb S As Sb S S Sb As S Sb Sb S As Sb S S Sb As S Sb Sb S As Sb S S Sb As S Sb Sb S As Sb S S Sb As S Sb Sb S As Sb S S Sb As S Sb Sb S As Sb S S Sb As S Sb Sn S S Sn Sn S S Sn Sn S S Sn Sn S S Sn Sn S S Sn Sn S S Sn Sn S S Sn Sn S S Sn Sn S S Sn Sn S S Sn Sn S S Sn Sn S S Sn Sn S S Sn Sn S S Sn Sn S S Sn Sn S S Sn Sn S S Sn Sn S S Sn Sn S S Sn Sn S S Sn", "substrate_atoms": 100, "positions_from_the_learned_potential_A": [[1.97, 3.24, 6.81], [0.0, 0.34, 6.99], [3.94, 5.05, 7.01], [0.0, 9.79, 7.01], [1.97, 7.94, 7.25], [1.97, 2.51, 9.17], [3.94, 0.66, 9.41], [3.94, 5.41, 9.41], [0.0, 10.1, 9.43], [1.97, 7.23, 9.63], [0.0, 3.34, 12.19], [1.97, 0.44, 12.43], [1.97, 5.16, 12.44], [1.97, 9.87, 12.44], [3.94, 8.03, 12.7], [3.94, 2.62, 14.59], [1.97, 0.78, 14.85], [1.97, 5.49, 14.85], [1.97, 10.21, 14.86], [3.94, 7.31, 15.1], [1.97, 3.45, 17.62], [0.0, 0.55, 17.86], [3.94, 5.27, 17.87], [3.94, 9.98, 17.88], [1.97, 8.14, 18.14], [1.97, 2.74, 20.02], [3.94, 0.89, 20.28], [3.94, 5.6, 20.29], [3.94, 10.32, 20.3], [1.97, 7.43, 20.54], [0.0, 3.56, 23.06], [1.97, 0.66, 23.29], [1.97, 5.38, 23.31], [1.97, 10.1, 23.31], [3.94, 8.25, 23.57], [3.94, 2.85, 25.45], [1.97, 1.0, 25.71], [1.97, 5.72, 25.72], [1.97, 10.43, 25.73], [3.94, 7.54, 25.97], [1.97, 3.62, 28.54], [0.01, 0.79, 28.74], [0.0, 5.44, 28.74], [0.01, 10.19, 28.71], [1.97, 8.34, 28.94], [1.98, 2.93, 30.96], [0.02, 1.08, 31.18], [3.94, 5.82, 31.14], [0.01, 10.49, 31.14], [1.97, 7.64, 31.31], [3.94, 14.67, 6.81], [1.97, 11.78, 6.99], [1.97, 16.48, 7.01], [1.97, 21.23, 7.01], [0.0, 19.38, 7.25], [0.0, 13.94, 9.17], [1.97, 12.09, 9.41], [1.97, 16.85, 9.41], [1.98, 21.53, 9.43], [3.94, 18.67, 9.63], [1.97, 14.77, 12.19], [0.0, 11.88, 12.43], [3.94, 16.59, 12.44], [3.94, 21.31, 12.44], [1.97, 19.46, 12.7], [1.97, 14.06, 14.59], [3.94, 12.22, 14.85], [3.94, 16.93, 14.85], [3.94, 21.65, 14.86], [1.97, 18.75, 15.1], [0.0, 14.88, 17.62], [1.97, 11.99, 17.86], [1.97, 16.71, 17.87], [1.97, 21.42, 17.88], [3.94, 19.57, 18.14], [3.94, 14.17, 20.02], [1.97, 12.33, 20.28], [1.97, 17.04, 20.29], [1.97, 21.76, 20.3], [3.94, 18.86, 20.54], [1.97, 15.0, 23.06], [0.0, 12.1, 23.29], [3.94, 16.82, 23.31], [3.94, 21.53, 23.31], [1.97, 19.69, 23.57], [1.97, 14.29, 25.45], [3.94, 12.44, 25.71], [3.94, 17.15, 25.72], [3.94, 21.87, 25.73], [1.97, 18.98, 25.97], [3.94, 15.06, 28.51], [1.98, 12.18, 28.72], [1.97, 16.88, 28.74], [1.99, 21.67, 28.74], [0.01, 19.81, 28.92], [0.0, 14.32, 30.91], [1.97, 12.47, 31.15], [1.97, 17.24, 31.13], [1.98, 21.95, 31.16], [0.0, 19.08, 31.28], [0.01, 15.64, 53.67], [1.98, 17.37, 53.31], [0.0, 15.1, 51.11], [1.98, 17.95, 50.76], [0.01, 16.75, 48.13], [1.98, 19.61, 47.77], [0.01, 17.32, 45.55], [1.98, 19.03, 45.19], [0.01, 15.68, 42.6], [1.98, 17.39, 42.25], [0.01, 15.11, 40.02], [1.98, 17.97, 39.66], [0.0, 16.75, 37.06], [1.98, 19.63, 36.8], [0.01, 17.36, 34.51], [1.98, 19.12, 34.25], [0.01, 11.07, 53.67], [1.98, 12.8, 53.31], [0.0, 10.52, 51.11], [1.98, 13.37, 50.76], [0.01, 12.17, 48.13], [1.98, 15.03, 47.77], [0.01, 12.74, 45.55], [1.98, 14.45, 45.19], [0.01, 11.1, 42.6], [1.98, 12.82, 42.25], [0.01, 10.53, 40.02], [1.98, 13.4, 39.66], [0.0, 12.18, 36.98], [1.98, 15.04, 36.7], [0.0, 12.78, 34.43], [1.98, 14.56, 34.11], [0.01, 6.49, 53.67], [1.98, 8.22, 53.31], [0.0, 5.95, 51.11], [1.98, 8.8, 50.76], [0.01, 7.6, 48.13], [1.98, 10.46, 47.77], [0.01, 8.17, 45.55], [1.98, 9.88, 45.19], [0.01, 6.53, 42.6], [1.98, 8.24, 42.25], [0.01, 5.96, 40.02], [1.98, 8.82, 39.66], [0.0, 7.58, 36.98], [1.98, 10.44, 36.67], [0.01, 8.15, 34.44], [1.98, 9.89, 34.09], [0.01, 1.92, 53.67], [1.98, 3.65, 53.31], [0.0, 1.37, 51.11], [1.98, 4.22, 50.76], [0.01, 3.02, 48.13], [1.98, 5.89, 47.77], [0.01, 3.59, 45.55], [1.98, 5.3, 45.19], [0.01, 1.95, 42.6], [1.98, 3.67, 42.25], [0.01, 1.38, 40.02], [1.98, 4.25, 39.66], [3.94, 3.06, 37.0], [1.98, 5.84, 36.64], [0.01, 3.5, 34.41], [1.98, 5.23, 34.07], [0.01, 20.22, 53.67], [1.98, 21.95, 53.31], [0.0, 19.67, 51.11], [1.98, 22.52, 50.76], [0.01, 21.32, 48.13], [1.98, 1.31, 47.77], [0.01, 21.89, 45.55], [1.98, 0.73, 45.19], [0.01, 20.25, 42.6], [1.98, 21.97, 42.25], [0.01, 19.68, 40.02], [1.98, 22.55, 39.66], [0.0, 21.36, 37.11], [1.97, 1.31, 36.72], [0.01, 21.84, 34.53], [1.98, 0.69, 34.2]], "relaxed_positions_A": [[1.97, 3.24, 6.81], [0.0, 0.34, 6.99], [3.94, 5.05, 7.01], [0.0, 9.79, 7.01], [1.97, 7.94, 7.25], [1.97, 2.51, 9.17], [3.94, 0.66, 9.41], [3.94, 5.41, 9.41], [0.0, 10.1, 9.43], [1.97, 7.23, 9.63], [0.0, 3.34, 12.19], [1.97, 0.44, 12.43], [1.97, 5.16, 12.44], [1.97, 9.87, 12.44], [3.94, 8.03, 12.7], [3.94, 2.62, 14.59], [1.97, 0.78, 14.85], [1.97, 5.49, 14.85], [1.97, 10.21, 14.86], [3.94, 7.31, 15.1], [1.97, 3.45, 17.62], [0.0, 0.55, 17.86], [3.94, 5.27, 17.87], [3.94, 9.98, 17.88], [1.97, 8.14, 18.14], [1.97, 2.74, 20.02], [3.94, 0.89, 20.28], [3.94, 5.6, 20.29], [3.94, 10.32, 20.3], [1.97, 7.43, 20.54], [0.0, 3.56, 23.06], [1.97, 0.66, 23.29], [1.97, 5.38, 23.31], [1.97, 10.1, 23.31], [3.94, 8.25, 23.57], [3.94, 2.85, 25.45], [1.97, 1.0, 25.71], [1.97, 5.72, 25.72], [1.97, 10.43, 25.73], [3.94, 7.54, 25.97], [1.97, 3.64, 28.54], [0.01, 0.79, 28.76], [0.0, 5.46, 28.74], [0.01, 10.22, 28.71], [1.98, 8.35, 28.95], [1.98, 2.96, 30.95], [0.02, 1.09, 31.19], [3.95, 5.82, 31.14], [0.0, 10.51, 31.14], [1.97, 7.65, 31.31], [3.94, 14.67, 6.81], [1.97, 11.78, 6.99], [1.97, 16.48, 7.01], [1.97, 21.23, 7.01], [0.0, 19.38, 7.25], [0.0, 13.94, 9.17], [1.97, 12.09, 9.41], [1.97, 16.85, 9.41], [1.98, 21.53, 9.43], [3.94, 18.67, 9.63], [1.97, 14.77, 12.19], [0.0, 11.88, 12.43], [3.94, 16.59, 12.44], [3.94, 21.31, 12.44], [1.97, 19.46, 12.7], [1.97, 14.06, 14.59], [3.94, 12.22, 14.85], [3.94, 16.93, 14.85], [3.94, 21.65, 14.86], [1.97, 18.75, 15.1], [0.0, 14.88, 17.62], [1.97, 11.99, 17.86], [1.97, 16.71, 17.87], [1.97, 21.42, 17.88], [3.94, 19.57, 18.14], [3.94, 14.17, 20.02], [1.97, 12.33, 20.28], [1.97, 17.04, 20.29], [1.97, 21.76, 20.3], [3.94, 18.86, 20.54], [1.97, 15.0, 23.06], [0.0, 12.1, 23.29], [3.94, 16.82, 23.31], [3.94, 21.53, 23.31], [1.97, 19.69, 23.57], [1.97, 14.29, 25.45], [3.94, 12.44, 25.71], [3.94, 17.15, 25.72], [3.94, 21.87, 25.73], [1.97, 18.98, 25.97], [3.95, 15.07, 28.51], [1.97, 12.19, 28.74], [1.97, 16.89, 28.74], [1.98, 21.69, 28.75], [0.0, 19.81, 28.94], [0.0, 14.34, 30.9], [1.97, 12.48, 31.17], [1.97, 17.22, 31.14], [1.98, 21.97, 31.18], [0.0, 19.06, 31.3], [-0.0, 15.68, 53.67], [1.97, 17.41, 53.31], [-0.0, 15.13, 51.12], [1.97, 17.98, 50.77], [0.0, 16.78, 48.14], [1.98, 19.65, 47.78], [0.0, 17.35, 45.56], [1.97, 19.07, 45.2], [0.0, 15.71, 42.61], [1.97, 17.43, 42.26], [0.0, 15.15, 40.02], [1.98, 18.01, 39.67], [0.0, 16.74, 37.09], [1.98, 19.62, 36.83], [0.01, 17.36, 34.55], [1.98, 19.12, 34.28], [-0.0, 11.1, 53.67], [1.97, 12.84, 53.31], [-0.0, 10.56, 51.12], [1.97, 13.41, 50.77], [0.0, 12.21, 48.14], [1.98, 15.07, 47.78], [0.0, 12.78, 45.56], [1.97, 14.49, 45.2], [0.0, 11.14, 42.61], [1.97, 12.85, 42.26], [0.0, 10.57, 40.02], [1.98, 13.43, 39.67], [0.0, 12.18, 37.0], [1.98, 15.03, 36.72], [0.0, 12.8, 34.44], [1.98, 14.57, 34.13], [-0.0, 6.53, 53.67], [1.97, 8.26, 53.31], [-0.0, 5.99, 51.12], [1.97, 8.83, 50.77], [0.0, 7.63, 48.14], [1.98, 10.5, 47.78], [0.0, 8.21, 45.56], [1.97, 9.92, 45.2], [0.0, 6.56, 42.61], [1.97, 8.28, 42.26], [0.0, 6.0, 40.02], [1.98, 8.86, 39.67], [0.0, 7.57, 37.01], [1.98, 10.45, 36.67], [0.0, 8.15, 34.46], [1.98, 9.88, 34.1], [-0.0, 1.95, 53.67], [1.97, 3.69, 53.31], [-0.0, 1.41, 51.12], [1.97, 4.26, 50.77], [0.0, 3.06, 48.14], [1.98, 5.92, 47.78], [0.0, 3.63, 45.56], [1.97, 5.34, 45.2], [0.0, 1.99, 42.61], [1.97, 3.7, 42.26], [0.0, 1.42, 40.02], [1.98, 4.28, 39.67], [3.95, 3.05, 37.04], [1.98, 5.83, 36.65], [0.01, 3.49, 34.45], [1.98, 5.21, 34.09], [-0.0, 20.25, 53.67], [1.97, 21.99, 53.31], [-0.0, 19.71, 51.12], [1.97, 22.56, 50.77], [0.0, 21.36, 48.14], [1.98, 1.35, 47.78], [0.0, 21.93, 45.56], [1.97, 0.77, 45.2], [0.0, 20.29, 42.61], [1.97, 22.0, 42.26], [0.0, 19.72, 40.02], [1.98, 22.58, 39.67], [0.01, 21.35, 37.15], [1.98, 1.3, 36.73], [0.01, 21.83, 34.56], [1.98, 0.68, 34.21]], "largest_force_eV_per_A": 0.019}, "notes_on_the_results": {"warnings": ["The comparison with measurements had no search of the whole zone, and took every spin–orbit shift from r²SCAN, so it doesn't test how the edges of SnS are found here."]}, "run_times": ["structure search with the learned potential PET-MAD and D3 (180 atoms): 238 s on 16 vCPUs (AMD EPYC).", "r²SCAN+rVV10 potentials and edges of a bulk crystal in our DFT code, 2 runs (8 to 10 atoms): 7 to 8 s each on 16 vCPUs (AMD EPYC, Intel Xeon).", "HSE06 band edges of a bulk crystal in our DFT code, 2 runs (8 to 10 atoms): 13 to 20 s each on 16 vCPUs (AMD EPYC, Intel Xeon).", "r²SCAN+rVV10 relaxation of a slab in our DFT code, 3 runs (80 to 180 atoms): 123 to 397 s each on 16 vCPUs (AMD EPYC, Intel Xeon).", "r²SCAN+rVV10 single point of a slab in our DFT code (180 atoms): 267 s on 60 vCPUs (Intel Xeon).", "r²SCAN+rVV10 single point of a slab in our DFT code, 2 runs (80 to 100 atoms): 54 to 109 s each on 16 vCPUs (AMD EPYC).", "HSE06 band edges of Sb₂AsS₂, at listed points and over the zone, in our DFT code (10 atoms): 22 s on 16 vCPUs (AMD EPYC).", "HSE06 band edges of SnS, at listed points and over the zone, in our DFT code (8 atoms): 13 s on 16 vCPUs (AMD EPYC)."]}